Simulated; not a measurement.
{"series": "Adsorption of the hydrides of C, N, O and F on Si₀.₅Ge₀.₅(100), with OH on each dimer's Si and H on its Ge, on alternate sides of the row", "what_changes": "the element", "about": "These values are gathered from the members' own records, and the series may have further members that aren't given here. A pair of members is compared in the methods that have both. The methods disagree on it if two put it in opposite orders, each by more than any stated margin, and it's otherwise too close to tell if one is within that margin. Signs are counted likewise. A percentage is null where the mean size is within the margin. Agreement between methods doesn't show that they're right.", "quantities": [{"quantity": "adsorption energy, in eV", "methods_and_checks": ["Plane-wave PAW DFT, with one adsorbate in a periodic slab's cell. A learned potential proposed the poses, r²SCAN+rVV10 relaxed the best, and the other functionals took its lowest structure, which they relaxed again on metals and left as it was elsewhere, so another form may be lower in them. Each value is for the lowest structure found in which the adsorbate stays whole, counted from the clean slab and the free adsorbate, and is negative for binding. A member that reacted in every start, or in effect in its lowest structure, is missing. Reactions weren't searched for and no barrier was calculated, so a member with no remark on a lower product may be only metastable too. Members can also differ in their cell, as each one's coverage shows, and unlike surfaces in their slab's thickness and in how fully they're ended."], "members": [{"member": "CH4", "note": "0.8 per nm²; no bond to the surface; its class is unchecked against measurements", "r²SCAN+rVV10": -0.17, "rev-vdW-DF2": -0.14, "RPBE-D3": -0.15, "HSE06-D3": -0.18, "ωB97M-V": -0.17}, {"member": "NH3", "note": "0.8 per nm²; hydrogen-bonded; its class is unchecked against measurements", "r²SCAN+rVV10": -0.7, "rev-vdW-DF2": -0.69, "RPBE-D3": -0.64, "HSE06-D3": -0.7, "ωB97M-V": -0.63}, {"member": "H2O", "note": "0.8 per nm²; hydrogen-bonded; its class is unchecked against measurements", "r²SCAN+rVV10": -0.68, "rev-vdW-DF2": -0.64, "RPBE-D3": -0.55, "HSE06-D3": -0.65, "ωB97M-V": -0.63}, {"member": "HF", "note": "0.8 per nm²; hydrogen-bonded; its class is unchecked against measurements", "r²SCAN+rVV10": -0.72, "rev-vdW-DF2": -0.67, "RPBE-D3": -0.56, "HSE06-D3": -0.66, "ωB97M-V": -0.67}], "agreement": {"margin": 0.05, "all methods": {"on_each_member's_sign": {"agree": 4, "disagree": 0}, "on_each_pair's_order": {"agree": 3, "disagree": 0, "too_close_to_tell": 3}}, "rev-vdW-DF2 against r²SCAN+rVV10": {"on_each_member's_sign": {"agree": 4, "disagree": 0}, "on_each_pair's_order": {"agree": 3, "disagree": 0, "too_close_to_tell": 3}, "mean_difference": 0.0325, "mean_absolute_difference_as_percent_of_the_mean_size": 5.7, "mean_absolute_difference_in_changes_between_members_as_percent_of_their_mean_size": 7.8}, "RPBE-D3 against r²SCAN+rVV10": {"on_each_member's_sign": {"agree": 4, "disagree": 0}, "on_each_pair's_order": {"agree": 3, "disagree": 0, "too_close_to_tell": 3}, "mean_difference": 0.0925, "mean_absolute_difference_as_percent_of_the_mean_size": 16.3, "mean_absolute_difference_in_changes_between_members_as_percent_of_their_mean_size": 29.3}, "HSE06-D3 against r²SCAN+rVV10": {"on_each_member's_sign": {"agree": 4, "disagree": 0}, "on_each_pair's_order": {"agree": 3, "disagree": 0, "too_close_to_tell": 3}, "mean_difference": 0.02, "mean_absolute_difference_as_percent_of_the_mean_size": 4.4, "mean_absolute_difference_in_changes_between_members_as_percent_of_their_mean_size": 14.4}, "ωB97M-V against r²SCAN+rVV10": {"on_each_member's_sign": {"agree": 4, "disagree": 0}, "on_each_pair's_order": {"agree": 3, "disagree": 0, "too_close_to_tell": 3}, "mean_difference": 0.0425, "mean_absolute_difference_as_percent_of_the_mean_size": 7.5, "mean_absolute_difference_in_changes_between_members_as_percent_of_their_mean_size": 12.6}}}]}